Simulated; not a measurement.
{"formula": "Nb13Au3", "space_group": "Pmmm", "property": "plasma frequency and Fermi velocity", "method": {"name": "r²SCAN", "program": "The DFT code and BoltzTraP2 26.3.1", "known_error": "In our tests on 28 metals, its plasma frequencies missed the measured ones by 13% in the median and were mostly too high, most of all in the magnets Fe and FeSn, at 1.7 and 2.6 times the measured."}, "notes": ["BoltzTraP2 interpolated the bands from 6084 irreducible k-points. The sums over the Fermi surface are at 300 K, without spin–orbit coupling. The plasma frequency is Drude's, unscreened. All electrons are taken to have one mean free path λ, which isn't calculated. Correlations that make electrons heavier are left out."], "values": {"plasma_frequency_eV": 2.39, "rms_fermi_velocity_1e5_m_per_s": 2.03, "resistivity_times_mean_free_path_1e-16_ohm_m2": 19.5, "lowest_plasma_frequency_eV": 2.19, "highest_plasma_frequency_eV": 2.65, "resistivity_times_mean_free_path_along_best_axis_1e-16_ohm_m2": 17.0, "resistivity_times_mean_free_path_along_worst_axis_1e-16_ohm_m2": 22.1}, "structure": {"cell": {"a": 5.236, "b": 5.236, "c": 10.455}, "sites": [["Nb", "1a", 0, 0, 0], ["Nb", "2k", 0.2454, 0.5, 0], ["Nb", "2l", 0.2502, 0.5, 0.5], ["Nb", "2s", 0.5, 0, 0.127], ["Nb", "2s", 0.5, 0, 0.378], ["Nb", "4u", 0, 0.2475, 0.2495], ["Au", "1c", 0, 0, 0.5], ["Au", "2t", 0.5, 0.5, 0.2504]], "relaxed_in": "r²SCAN", "starting_structure": "a guess, made by putting other elements into another crystal's structure, and relaxing or resizing it with learned potentials"}, "ground_state": {"method": "r²SCAN", "program": "dft", "energy_above_hull_meV_per_atom": 0, "magnetic_order": "none"}, "notes_on_the_results": {"notes": ["The plasma frequency is 2.65 eV along a, 2.32 along c and 2.19 along b, with a root mean square of 2.39. On their own k-mesh, these sums have 0.96 states per eV and atom at the Fermi level.", "The resistivity times λ is 17.0 × 10⁻¹⁶ Ω m² along a, 20.1 along c and 22.1 along b, with a harmonic mean of 19.5."]}, "run_times": {"this_property": ["r²SCAN single point with band energies, 18 runs (16 atoms, 180 k-points): from 21 s (bands at 60 k-points) to 2.3 min (bands at 320 k-points) on 16 vCPUs, summing to 19 min.", "BoltzTraP2, band interpolation and Boltzmann transport, 5 runs (16 atoms): from 5 s (13 bands, 60 irreducible k-points) to 27 s (13 bands, 2,197 irreducible k-points) on 4 vCPUs (Intel Xeon), summing to 50 s.", "BoltzTraP2, band interpolation and Boltzmann transport (16 atoms, 14 bands, 6,084 irreducible k-points): 2.0 min on 32 vCPUs (Intel Xeon).", "Together these used 6.1 vCPU-hours."]}}